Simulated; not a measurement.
{"reaction": "WOFI3 + HI → WOI4 + HF", "what": "Protolysis in the gas: the I of HI takes the place of F on W, and that leaves with its H.", "about": "One reaction of two uncharged molecules in the gas. The first is a precursor for atomic layer or chemical vapour deposition, a fragment of one or the product of its earlier exchanges, and the other a co-reactant, etchant, by-product or radical that it may meet. Such reactions run where doses overlap, and are only analogues of those on a surface. The reaction was listed by rule, so the same pair may react faster in another way, and its molecules may never have been made. Each is taken as a monomer, though some, such as BH3 and many of Al's, dimerise. Formulas show which atoms are joined, and no multiple bonds.", "method": {"program": "PySCF 2.15.1, in Gaussian basis sets with density fitting. Elements beyond Kr have scalar-relativistic core potentials, and lighter ones no relativity.", "search": "The learned potential OrbMol-v2 searched each molecule's shapes, conformers and spins. It sought the path from random guesses with the bonds half made, and by drawing the free molecules together, and followed each saddle down on both sides. Isomers of one complex are taken to interconvert freely.", "structures": "The lowest few forms of each molecule and the lowest path's saddles were relaxed in ωB97X-D3(BJ), in def2-TZVP with def2-SVP on C and H. So were that path's intermediates, and the reactants' complex and the deepest one where the potential binds them by over 34 kJ/mol, in one whole spin. That functional also gave the harmonic vibrations (by finite differences), the dipoles, the Mayer bond orders and the Hirshfeld charges, whose free atoms are spherical, spin-restricted Hartree–Fock ones.", "energies": "Single points on those structures in def2-TZVPD, with no counterpoise correction. ωB97M-V is the main method, and each molecule has the spin that is lowest in it. Open shells are unrestricted, and so is a singlet saddle, pair's complex or molecule with a partly filled d shell, where ωB97X-D3(BJ) finds that lower. Those states were tested for stability only in that functional, from which the others start. The d⁰ molecules of Cr, Ru and Os were tested too, unless a doubt says otherwise, but are taken as open shells only where all four functionals prefer that by 8 kJ/mol or more, since exact exchange favours it. Other singlet molecules are restricted and untested. r²SCAN has no exact exchange, and usually puts barriers too low. Spin–orbit coupling is left out, but for the levels of free O, OH and halogen atoms, which are from separate first-order PBE0 runs in our DFT code.", "CCSD(T)": "On restricted Hartree–Fock orbitals with a frozen core, in def2-TZVPP, plus MP2's change on going to def2-QZVPP. It isn't extrapolated to a complete basis. Transition metals' outer s and p shells, and the d shells of Ga to Br and In to I, are correlated in these valence bases with no counterpoise correction, which overbinds their saddles and complexes (by up to 26 kJ/mol, or 39%, in a few tests in MP2).", "thermal_terms": "Ideal gases at 1 bar, of rigid rotors with unscaled harmonic vibrations, each in one conformer. The entropy of modes under about 100 cm⁻¹ is damped by Grimme's formula. All the methods share these terms.", "rates": "Transition-state theory from the free reactants over each saddle, with Eckart's tunnelling. That is in series with their meeting, as hard spheres 5 Å across, and with the products' parting, by detailed balance with such a meeting (or for a single product, with its falling apart at kT/h). They're forward rates, in the limit of high pressure, with any complex in a steady state. An error of 10 kJ/mol changes one eightfold at 300 °C. The shared entropies' error can be tenfold too, and isn't in the spread."}, "known_errors": ["Against measurements on small molecules, ωB97M-V missed three of our five marks. Its reaction enthalpies are off by 7 kJ/mol on average (8%) in 27 cases with no transition metal, which passed, and by 20 (24%) in 14 with one, which missed. Its 16 rates of abstraction are off threefold on average, which passed. Its 12 other rates are off twentyfold, and their changes between like cases by 106%, which missed. The worst are its only two of transition metals: Ti(NMe2)4 with NH3 is ten million times too slow, for no known reason, and Fe(CO)4 with H2, which changes spin, 20,000 times too fast. Its 20 activation energies are off by 7 kJ/mol (42%), which missed. In that order CCSD(T), which lacks that Ti case, is off by 6%, 16%, elevenfold, eightfold and 21%. Four more cases have no calculated rate. Nearly all the rates are of silanes and germanes, and none is of Mo, W, Ru, Rh or Ir, nor of an exchange between centres, a silylation, an addition to an oxo or a transfer of O.", "In 47 random cases with a rate, most of them small, a separate search from other random starts gave one over ten times higher in 1 (2%), by 300,000 times, and over ten times lower in 2.", "DFT refines only the potential's lowest saddle for a stage, unless that fails. "], "molecules": {"WOFI3": {"spin": "singlet", "reacting_bonds": ["W–F 1.87 Å, order 0.98"], "charges_e": ["W +0.60"], "dipole_D": 1.1, "symmetry_number": 1}, "HI": {"spin": "singlet", "reacting_bonds": ["H–I 1.61 Å, order 0.99"], "dipole_D": 0.51, "symmetry_number": 1}, "WOI4": {"spin": "singlet", "reacting_bonds": ["W–I 2.63 Å, order 1.11"], "charges_e": ["W +0.48"], "dipole_D": 0.79, "symmetry_number": 4}, "HF": {"spin": "singlet", "reacting_bonds": ["H–F 0.93 Å, order 0.97"], "dipole_D": 1.9, "symmetry_number": 1}}, "reaction_enthalpy_at_298_K_kJ_mol": {"ωB97M-V": 33.0, "PW6B95-D3(BJ)": 15.0, "PBE0-D3(BJ)": 13.4, "r²SCAN-D4": 35.7, "CCSD(T)": 10.5, "range": "25.2 kJ/mol, 117% of their mean size", "signs": "agree"}, "of_which_zero_point_kJ_mol": 5.7, "reaction_entropy_at_298_K_J_mol_K": -17.3, "ωB97M-V_reaction_free_energy_at_1_bar_kJ_mol": {"100 °C": 39.8, "200 °C": 42.1, "300 °C": 44.5, "400 °C": 47.0}, "paths": [{"whole_spin": "singlet", "tries": 192, "path": "The lowest found. A lower one may exist.", "stages": [{"saddle_between": "the reactants' complex and the products' complex, by descents in DFT", "imaginary_mode_cm-1": "695i", "enthalpy_over_the_free_reactants_at_298_K_kJ_mol": {"ωB97M-V": 56.2, "PW6B95-D3(BJ)": 39.6, "PBE0-D3(BJ)": 40.5, "r²SCAN-D4": 46.1, "CCSD(T)": 39.3, "range": "16.9 kJ/mol, 38% of their mean size", "signs": "agree"}, "of_which_zero_point_kJ_mol": -0.1, "entropy_at_298_K_J_mol_K": -161.0, "parting": ["W–F 2.08 Å, order 0.55", "H–I 1.72 Å, order 0.72"], "forming": ["W–I 2.97 Å, order 0.51", "H–F 1.42 Å, order 0.18"], "charge_on_the_first_reactants_atoms_e": -0.12, "structure_Å": "W 0.00 0.00 0.00; F 1.03 -0.76 -1.64; I -1.11 -2.38 -0.01; I 1.86 -0.47 1.69; I 0.91 2.29 -0.92; O -1.18 0.69 0.96; I -1.63 0.23 -2.47; H -0.05 -0.46 -2.51"}]}], "rates": {"°C": [100, 200, 300, 400], "log10_rate_constant_cm3_per_molecule_and_s": {"ωB97M-V": [-22.6, -20.9, -19.7, -18.9], "PW6B95-D3(BJ)": [-20.3, -19.0, -18.2, -17.6], "PBE0-D3(BJ)": [-20.4, -19.1, -18.3, -17.6], "r²SCAN-D4": [-21.2, -19.8, -18.8, -18.1], "CCSD(T)": [-20.2, -19.0, -18.2, -17.5], "range": [2.4, 1.9, 1.5, 1.4]}, "ωB97M-V_log10_chance_per_collision": [-12.9, -11.3, -10.1, -9.3], "ωB97M-V_limited_at_300_°C_by": "a saddle", "ωB97M-V_tunnelling_factor_at_the_highest_saddle": [1.4, 1.2, 1.2, 1.1]}, "run_times": ["search over shapes, conformers and spins, with the learned potential OrbMol-v2, 4 runs (2 to 6 atoms): 7 to 22 s each on 4 vCPUs (AMD EPYC, Intel Xeon).", "ωB97X-D3(BJ) relaxations and vibrations, and single points in four functionals, in PySCF, 2 runs (6 atoms): 679 to 879 s each on 8 vCPUs (AMD EPYC).", "ωB97X-D3(BJ) relaxations and vibrations, and single points in four functionals, in PySCF, 2 runs (2 atoms): 10 to 11 s each on 4 vCPUs (AMD EPYC).", "search for a reaction's path, with the learned potential OrbMol-v2, 2 runs (8 atoms): 265 to 312 s each on 16 vCPUs (AMD EPYC).", "ωB97X-D3(BJ) saddle search and vibrations, and single points in four functionals, in PySCF (8 atoms): 2,498 s on 16 vCPUs (AMD EPYC).", "CCSD(T) in a triple-zeta basis, and MP2 in that and a quadruple-zeta one, in PySCF (8 atoms): 7,132 s on 32 vCPUs (AMD EPYC).", "CCSD(T) in a triple-zeta basis, and MP2 in that and a quadruple-zeta one, in PySCF, 2 runs (6 atoms): 2,604 to 2,719 s each on 16 vCPUs (AMD EPYC, Intel Xeon).", "CCSD(T) in a triple-zeta basis, and MP2 in that and a quadruple-zeta one, in PySCF, 2 runs (2 atoms): 4 to 5 s each on 4 vCPUs (AMD EPYC)."]}